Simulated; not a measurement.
{"property": "how strain changes a point defect's energies", "host": "monoclinic HfO2", "formula": "HfO2", "defect": "Ta on a site of Hf", "symbol": "Ta_Hf", "method": "Plane-wave PAW DFT, in a supercell of 144 sites with one k-point away from Γ, Gaussian smearing of 0.01 eV and no symmetry, at 0 K and without vibrations, dispersion or spin–orbit coupling. Each charge starts from its own lowest site, structure and spin, which a search of many sites, rebonded shapes and random moves had found in r²SCAN and HSE06, without strain and with an older build. HSE06 relaxed the atoms to 0.005 eV/Å without strain, and to 0.01 at each strain of the series. DD-r²SCAN and r²SCAN each moved the atoms again, without strain. Each method has its own lattice and elastic constants, and its cutoff's middle is 510 eV in HSE06, 570 eV in DD-r²SCAN and 570 eV in r²SCAN. DD-r²SCAN is a dielectric-dependent global hybrid on r²SCAN, whose 22.0% of exact exchange is the inverse of r²SCAN's optical permittivity. Each relaxed cell was searched for lower electronic states, with an open shell's net spin held. A strained one starts from the unstrained structure and magnetic order, so another form may come lower under strain. Dipoles come from the stress less the perfect supercell's, averaged over the defect's own symmetry. Charged formation energies have Kumagai and Oba's correction, with r²SCAN's static permittivity and its slope in the strain. Their dipoles take the band edge's own slope, in place of the program's estimated offset.", "known_error": "Against measurements, and as a share of their mean size, HSE06 missed the volumes of 12 dopants in Si, Ge, GaAs and diamond by 20% on average, the pressure shifts of 16 levels in Si, Ge, GaAs and InP by 19%, and the traceless dipoles of 6 defects in Si and diamond by 26%, with every clear sign right. Most of those levels' shifts are largely the band's own. No other host was checked, and so no oxide or nitride.", "definitions": "Strain and stress are positive in tension. The conventional cell's a lies along x and its b in the plane of x and y, and tensors are listed as xx, yy, zz, yz, xz and xy. The elastic dipole is minus the formation energy's slope in the strain, with the atoms' chemical potentials fixed. The relaxation volume is that energy's slope in the pressure, where 1 Å³ is 6.24 meV/GPa. It's the crystal's change of volume at a fixed number of sites. An atom's listed neighbours are only its nearest, and may leave out bonds that are over about a tenth longer. A charged defect's values depend on where its electrons go, and have the Fermi level tied to the valence band's top unless they name the conduction band. Where a strain splits either edge, dipoles and slopes take its mean, while the series takes the highest valence state and the lowest conduction one. Under biaxial strain the crystal is a film on the named plane with a free face, and under uniaxial stress a bar along the named direction with free sides, both by linear elasticity. The values hold only for the printed form and its copies under the host's symmetry. Any form on an unlike site or along an unlike bond wasn't strained, though it can lie close in energy and have slopes of the other sign.", "notes": ["All the methods share a supercell and k-point that needn't have the host's symmetry. Where an unpaired electron has nearly equal orbitals to choose from, that can pick one or turn the dipole."], "host_crystal": {"space_group": "P2_1/c", "a_b_c_Å": {"HSE06": [5.127, 5.174, 5.302], "DD-r²SCAN": [5.102, 5.164, 5.274], "r²SCAN": [5.113, 5.182, 5.295]}, "β_in_HSE06_degrees": 99.6, "volume_per_atom_Å3": {"HSE06": 11.56, "DD-r²SCAN": 11.42, "r²SCAN": 11.53}, "bulk_modulus_GPa": {"HSE06": 209, "DD-r²SCAN": 202, "r²SCAN": 195}, "elastic_constants_in_HSE06_GPa": {"C11": 358, "C12": 180, "C13": 107, "C15": 45, "C22": 421, "C23": 174, "C25": -9, "C33": 305, "C35": 2, "C44": 97, "C46": -11, "C55": 101, "C66": 141}, "band_gap_eV": {"HSE06": 5.72, "DD-r²SCAN": 6.59, "r²SCAN": 4.59}, "gap_under_pressure_meV_per_GPa": {"HSE06": 0.4, "DD-r²SCAN": 7.8, "r²SCAN": 5.4}, "dipole_to_add_per_unit_charge_for_the_conduction_band_in_HSE06_eV": [0.9, 1.7, -2.1, 0.0, -2.7, 0.0]}, "states": [{"charge": 1, "net_spin_μB": 0, "structure_in_HSE06": {"point_group_within_0.1_Å": "1", "in_words": "One Ta has 7 O at 1.94 to 2.21 Å, and lies on a site of Hf, which in the perfect crystal has 7 neighbours at a mean 2.15 Å.", "nearest_atoms_Å": ["Ta 0.00 0.00 0.00", "O -1.15 1.40 0.69", "O -1.62 -1.08 -0.27", "O 0.62 -1.43 1.34", "O -0.71 0.62 -1.83", "O 1.52 1.06 -0.92", "O 1.10 1.00 1.60", "O 1.06 -1.52 -1.20"]}, "Bader_charges_and_volumes_in_HSE06": "Ta +3.11 e and 9.0 Å³; the perfect host's Hf +2.77 e and 9.8 Å³; the perfect host's O -1.39 e and 12.5 Å³", "elastic_dipole_eV": {"HSE06": [-7.8, -4.4, -2.4, 0.3, 0.3, 1.0], "DD-r²SCAN": [-8.4, -4.5, -3.4, 0.2, 0.4, 1.0], "r²SCAN": [-7.6, -4.0, -2.8, 0.3, 0.3, 0.9]}, "relaxation_volume_Å3": {"HSE06": -3.7, "DD-r²SCAN": -4.5, "r²SCAN": -4.1}, "relaxation_volume_with_the_Fermi_level_at_the_conduction_band_Å3": {"HSE06": -3.7, "DD-r²SCAN": -3.2, "r²SCAN": -3.2}, "slopes_of_the_formation_energy": {"meV_per_%_of_biaxial_strain": {"(0 0 1)": {"HSE06": 101, "DD-r²SCAN": 98, "r²SCAN": 90}}, "meV_per_%_of_strain_under_uniaxial_stress": {"[1 0 0]": {"HSE06": 59, "DD-r²SCAN": 65, "r²SCAN": 59}}}}, {"charge": 0, "net_spin_μB": 1, "structure_in_HSE06": {"point_group_within_0.04_Å": "1", "in_words": "One Ta has 7 O at 2.01 to 2.22 Å, and lies on a site of Hf, which in the perfect crystal has 7 neighbours at a mean 2.15 Å. The largest moments, in μB, are 0.70 on Ta.", "nearest_atoms_Å": ["Ta 0.00 0.00 0.00", "O -1.18 1.45 0.75", "O -1.68 -1.13 -0.27", "O -0.71 0.62 -1.83", "O 0.59 -1.48 1.43", "O 1.57 1.09 -0.97", "O 1.06 -1.55 -1.19", "O 1.10 1.02 1.64"]}, "Bader_charges_and_volumes_in_HSE06": "Ta +2.68 e and 10.4 Å³", "elastic_dipole_eV": {"HSE06": [-3.0, -3.4, -1.4, 0.2, -1.5, 1.5], "DD-r²SCAN": [-2.7, -3.1, -0.8, 0.2, -1.6, 1.5], "r²SCAN": [-2.9, -3.3, -0.9, 0.2, -1.8, 1.7]}, "relaxation_volume_Å3": {"HSE06": -1.6, "DD-r²SCAN": -1.0, "r²SCAN": -1.2}, "slopes_of_the_formation_energy": {"meV_per_%_of_biaxial_strain": {"(0 0 1)": {"HSE06": 45, "DD-r²SCAN": 47, "r²SCAN": 48}}, "meV_per_%_of_strain_under_uniaxial_stress": {"[1 0 0]": {"HSE06": 8, "DD-r²SCAN": 6, "r²SCAN": 6}}}}, {"charge": -1, "net_spin_μB": 2, "structure_in_HSE06": {"point_group_within_0.04_Å": "1", "in_words": "One Ta has 7 O at 2.10 to 2.26 Å, and lies on a site of Hf, which in the perfect crystal has 7 neighbours at a mean 2.15 Å. The largest moments, in μB, are 1.31 on Ta.", "nearest_atoms_Å": ["Ta 0.00 0.00 0.00", "O 1.76 1.11 0.27", "O 1.26 -1.51 -0.76", "O 0.79 -0.67 1.85", "O -0.58 1.53 -1.48", "O -1.61 -1.11 1.02", "O -1.04 1.58 1.19", "O -1.12 -1.05 -1.66"]}, "Bader_charges_and_volumes_in_HSE06": "Ta +2.27 e and 12.3 Å³", "elastic_dipole_eV": {"HSE06": [3.5, -0.8, -0.3, -0.5, -2.8, -0.4], "DD-r²SCAN": [5.1, -0.1, 1.7, -0.5, -2.8, -0.7], "r²SCAN": [3.8, -1.0, 0.9, -0.5, -3.3, -0.2]}, "relaxation_volume_Å3": {"HSE06": 1.3, "DD-r²SCAN": 3.0, "r²SCAN": 2.2}, "relaxation_volume_with_the_Fermi_level_at_the_conduction_band_Å3": {"HSE06": 1.2, "DD-r²SCAN": 1.7, "r²SCAN": 1.4}, "slopes_of_the_formation_energy": {"meV_per_%_of_biaxial_strain": {"(0 0 1)": {"HSE06": -40, "DD-r²SCAN": -42, "r²SCAN": -30}}, "meV_per_%_of_strain_under_uniaxial_stress": {"[1 0 0]": {"HSE06": -52, "DD-r²SCAN": -65, "r²SCAN": -58}}}}], "levels": [{"transition": "(+1/0)", "above_the_valence_band_eV": {"HSE06": 4.56, "DD-r²SCAN": 4.99, "r²SCAN": 3.86}, "growth_of_its_distance_from_the_valence_band_meV_per_GPa": {"HSE06": 14, "DD-r²SCAN": 21, "r²SCAN": 18}, "growth_of_its_distance_from_the_conduction_band_meV_per_GPa": {"HSE06": -13, "DD-r²SCAN": -14, "r²SCAN": -13}}, {"transition": "(0/-1)", "above_the_valence_band_eV": {"HSE06": 5.18, "DD-r²SCAN": 5.63, "r²SCAN": 4.34}, "growth_of_its_distance_from_the_valence_band_meV_per_GPa": {"HSE06": 18, "DD-r²SCAN": 25, "r²SCAN": 21}, "growth_of_its_distance_from_the_conduction_band_meV_per_GPa": {"HSE06": -17, "DD-r²SCAN": -17, "r²SCAN": -16}}], "agreement_of_the_methods": "Each of the defect's volumes and slopes has 3 methods. Of the 15 that aren't close to zero, they agree on every sign, and their range is a median 19% of the largest size. They agree on the order of the charges' volumes.", "series_in_HSE06": {"hydrostatic_pressure": {"volume_change_%": [-1.5, 0.0, 1.5], "pressure_GPa": [3.05, 0.0, -3.16], "band_gap_eV": [5.732, 5.718, 5.723], "charge_+1": {"change_in_formation_energy_meV": [-80, 0, 63], "the_same_at_the_conduction_band_meV": [-66, 0, 68], "mean_distance_from_Ta_to_its_5_nearest_O_Å": [2.013, 2.016, 2.018]}, "charge_0": {"change_in_formation_energy_meV": [-27, 0, 32], "mean_distance_from_Ta_to_its_7_nearest_O_Å": [2.113, 2.122, 2.132]}, "charge_-1": {"change_in_formation_energy_meV": [38, 0, -15], "mean_distance_from_Ta_to_its_7_nearest_O_Å": [2.166, 2.177, 2.189]}, "(+1/0)_above_the_valence_band_eV": [4.616, 4.563, 4.532], "(0/-1)_above_the_valence_band_eV": [5.241, 5.176, 5.128]}, "biaxial_strain_on_(0 0 1)": {"strain_%": [-2.0, -1.0, 0.0, 1.0, 2.0], "stress_GPa": [-8.91, -4.41, 0.0, 4.24, 8.28], "volume_change_per_unit_strain": 1.08, "band_gap_eV": [5.882, 5.782, 5.718, 5.67, 5.63], "rise_of_the_valence_top_beyond_its_mean_slope_meV": [-37, -8, 0, -7, -28], "charge_+1": {"change_in_formation_energy_meV": [-244, -110, 0, 90, 163], "the_same_at_the_conduction_band_meV": [-81, -47, 0, 42, 75], "mean_distance_from_Ta_to_its_5_nearest_O_Å": [1.999, 2.008, 2.016, 2.023, 2.029]}, "charge_0": {"change_in_formation_energy_meV": [-105, -49, 0, 42, 75], "mean_distance_from_Ta_to_its_7_nearest_O_Å": [2.107, 2.114, 2.122, 2.13, 2.138]}, "charge_-1": {"change_in_formation_energy_meV": [69, 36, 0, -41, -82], "mean_distance_from_Ta_to_its_7_nearest_O_Å": [2.156, 2.166, 2.177, 2.187, 2.197]}, "(+1/0)_above_the_valence_band_eV": [4.702, 4.624, 4.563, 4.514, 4.474], "(0/-1)_above_the_valence_band_eV": [5.349, 5.261, 5.176, 5.094, 5.019]}, "uniaxial_stress_along_[1 0 0]": {"strain_%": [-1.0, 0.0, 1.0], "stress_GPa": [-2.48, 0.0, 2.59], "volume_change_per_unit_strain": 0.49, "band_gap_eV": [5.737, 5.718, 5.7], "charge_+1": {"change_in_formation_energy_meV": [-59, 0, 58], "the_same_at_the_conduction_band_meV": [-40, 0, 40], "mean_distance_from_Ta_to_its_5_nearest_O_Å": [2.014, 2.016, 2.017]}, "charge_0": {"change_in_formation_energy_meV": [-9, 0, 7], "mean_distance_from_Ta_to_its_7_nearest_O_Å": [2.12, 2.122, 2.125]}, "charge_-1": {"change_in_formation_energy_meV": [52, 0, -51], "mean_distance_from_Ta_to_its_7_nearest_O_Å": [2.174, 2.177, 2.18]}, "(+1/0)_above_the_valence_band_eV": [4.613, 4.563, 4.512], "(0/-1)_above_the_valence_band_eV": [5.237, 5.176, 5.118]}}, "run_times": ["HSE06 relaxation and search for lower states of the perfect supercell, in the DFT code (144 atoms): 42 s on one H200.", "HSE06 relaxation and search for lower states, in the DFT code, 3 runs (144 atoms): 38 to 58 s each on one H200.", "HSE06 relaxations and searches for lower states under strain of the perfect supercell, in the DFT code, 2 runs (144 atoms): 76 to 92 s each on one H200.", "HSE06 relaxations and searches for lower states under strain of the perfect supercell, in the DFT code (144 atoms): 138 s on one H100.", "HSE06 relaxations and searches for lower states under strain, in the DFT code, 3 runs (144 atoms): 237 to 407 s each on one H200.", "DD-r²SCAN relaxation and search for lower states of the perfect supercell, in the DFT code (144 atoms): 56 s on one H200.", "DD-r²SCAN relaxation and search for lower states, in the DFT code, 3 runs (144 atoms): 55 to 80 s each on one H200.", "r²SCAN relaxation and search for lower states of the perfect supercell, in the DFT code (144 atoms): 178 s on 16 vCPUs (AMD EPYC).", "r²SCAN relaxation and search for lower states, in the DFT code, 3 runs (144 atoms): 170 to 360 s each on 16 vCPUs (AMD EPYC, Intel Xeon)."]}